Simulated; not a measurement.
{"formula": "Gd2CuSi3", "space_group": "Fmmm", "property": "Bader charges", "method": {"name": "r²SCAN, with Bader's analysis of the density", "program": "our DFT code", "known_error": "In our tests on over 100 crystals, our DFT code's and VASP's mean charges of an element differed by 0.01 e in the median, and by about 0.3 e at most, in perchlorates, where our DFT code's match a calculation with all the electrons."}, "notes": ["A Bader charge is not an oxidation state: in a salt it's usually smaller, and in an alloy it also counts how the atoms share the space.", "Our own script averages the atoms' charges, and gives any maximum of the density on a bond between two like atoms of a non-metal or metalloid to those atoms.", "Electrons between the atoms, as in an electride, count as an atom's unless the density has a maximum there.", "The remaining notes are on the crystal's structure and ground state.", "r²SCAN can choose the wrong magnetic order in a metal."], "structure": {"cell": {"a": 7.992, "b": 8.271, "c": 13.838}, "sites": [["Gd", "8f", 0.25, 0.25, 0.25], ["Gd", "8h", 0, 0.2439, 0], ["Cu", "8i", 0, 0, 0.3335], ["Si", "8i", 0, 0, 0.1692], ["Si", "16n", 0.2444, 0, 0.4154]], "relaxed_in": "r²SCAN", "starting_structure": "a guess, made by putting other elements into another crystal's structure, and relaxing or resizing it with learned potentials"}, "values": {"mean_charges_e": {"Gd": 1.51, "Cu": -0.73, "Si": -0.76}, "mean_basin_volumes_Å3": {"Gd": 17.8, "Cu": 17.1, "Si": 20.5}}, "ground_state": {"method": "r²SCAN", "program": "our DFT code", "energy_above_hull_meV_per_atom": 0, "magnetic_order": "antiferromagnetic"}, "run_times": {"this_property": ["Our DFT code, r²SCAN single point with Bader charges (24 atoms, 252 k-points, spin-polarised): 9.2 min on 16 vCPUs (Intel Xeon)."]}}